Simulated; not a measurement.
{"material": "Fd-3m Si(111) on F-43m BAs(110)", "family": "junctions of semiconductors and insulators", "design": {"substrate": "BAs", "film": "Si", "fit": 1}, "method": "One abrupt interface between two stoichiometric slabs in vacuum, at 0 K, with the film strained to the substrate. Indices are on the axes of each space group's standard setting. Each crystal was relaxed beforehand in r²SCAN+rVV10 in VASP. The learned potential PET-MAD ranked its faces and endings, and with D3 chose the arrangement, and but for magnetic metals and some other magnets set the film's thinning and inner displacements and each slab's far face, which DFT holds as they are. r²SCAN+rVV10 in our DFT code (PAW, 480 eV, dipole correction) relaxed up to 6 Å on each side of the interface, and the same atoms of each slab alone, for up to three pairs of endings. The values are those of the pair with the highest work of separation less the cost of its two cuts, which is the potential's less what the bare slabs gain in DFT. A bare slab of diamond, Si, Ge or SiC is then run again, as a single point, from parallel and opposed spins on its atoms that lack a fourth neighbour. If that lowers it by over 0.02 J/m², the joined cell is run from the same start. A cell that spin lowers by over 0.005 J/m², and leaves with a force of over 0.3 eV/Å, is relaxed again with it, and each cell's lowest state counts. That is done for the first pair of endings, and for any other that trails it by less than the first's bare slabs gain plus 0.15 J/m², and their ranking then counts each joined cell's gain too. Band edges are those of the unstrained bulk crystals in HSE06, plus any spin–orbit shift, lined up by the atoms' potentials in each slab's middle, and followed to the interface along any field there. The spin–orbit shifts of BAs are from r²SCAN in VASP.", "check_against_measurements": {"summary": "The valence offsets were compared with published measurements on 103 pairs, whatever face was measured, and the conduction offsets on 40, many of them derived from measured gaps. They were 0.91 and 0.93 eV off (root mean square). Half of the valence offsets were within 0.38 eV, but 19 missed by over 1 eV, and the worst by 3.9 eV. Sorted afterwards, those with a face that is said to be made neutral by a partly filled plane, or with a warning of a field, did no better than predicting no change, and those with a gap of over 6 eV were about 1.2 eV off. The work and the dipole are unchecked. About a fifth of the library was added after this comparison: most of its magnets, ordered alloys and semimetals, every crystal of over 24 atoms, and those with Pr, Nd or a noble gas.", "properties": {"valence offset": {"bar": "missed, with a mean error in a change of 0.92 eV, against a bar of 0.35 and 1.76 for predicting no change", "least_change_taken_as_resolved": "0.95 eV"}, "conduction offset": {"bar": "missed, with a mean error in a change of 0.70 eV, against a bar of 0.35 and 1.42 for predicting no change", "least_change_taken_as_resolved": "0.95 eV"}}}, "known_limit": "Our DFT code often warns that a k-mesh, which is shifted off Γ, lacks the crystal's symmetry. For 107 bulk crystals with that warning, the HSE06 gaps were within 0.1 eV of VASP's. Its effect on the slabs is untested.", "warnings": ["Nothing tests how far the two crystals would react in time, or whether this interface could be grown. Other faces, endings or oxygen contents can give very different values."], "caution": "Some of these results are doubtful; see the notes after them.", "substrate": {"formula": "BAs", "space_group": "F-43m", "lattice_lengths_A": [4.78, 4.78, 4.78], "face": "(110)", "cells_in_the_ending": 1, "outer_planes_before_relaxing": "BAs, BAs at 1.7 Å", "on_the_relaxed_bare_face": "each element's outermost atom lies at a depth of 0.0 Å for As and 0.5 Å for B", "hse06_gap_eV": 1.75, "r2scan_rvv10_gap_without_spin_orbit_coupling_eV": 1.34, "spin_orbit_coupling_included": true, "bare_ionisation_energy_eV": 5.45, "bare_electron_affinity_eV": 3.7}, "film": {"formula": "Si", "space_group": "Fd-3m", "lattice_lengths_A": [5.431, 5.431, 5.431], "face": "(111)", "cells_in_the_ending": 1, "outer_planes_before_relaxing": "Si, Si at 0.8 Å", "note": "The lattice lengths are the unstrained crystal's, and the bare levels the strained film's.", "hse06_gap_eV": 1.12, "r2scan_rvv10_gap_without_spin_orbit_coupling_eV": 0.72, "spin_orbit_coupling_included": false, "bare_ionisation_energy_eV": 5.19, "bare_electron_affinity_eV": 4.08}, "fit": "5 cells of Si(111) on 4 of BAs(110), with [1-21] along [1-10], in 64.6 Å² and 197 atoms; the film is strained by +1.6% and −0.4% in the plane and −0.2% along its normal", "values": {"valence_offset_eV": 0.16, "conduction_offset_eV": -0.47, "work_of_separation_J_per_m2": 1.84, "shortest_distance_across_A": 2.05, "interface_dipole_eV": -0.09, "alignment": "straddling (type I), with the lower conduction edge in Si and the higher valence edge in Si"}, "standard_errors": {}, "definitions": {"valence_offset_eV": "The film's valence edge less the substrate's.", "conduction_offset_eV": "The film's conduction edge less the substrate's.", "work_of_separation_J_per_m2": "The energy to part the interface into two relaxed slabs, with the film still strained.", "shortest_distance_across_A": "The shortest distance between an atom of the substrate and one of the film.", "interface_dipole_eV": "How far joining raises the film's levels against the substrate's, from where a common vacuum level puts them."}, "search": ["the learned potential PET-MAD, with D3's dispersion, relaxed 32 placings, and has a work of separation of 1.93 J/m² for this one", "BAs ends, before relaxing and in one cell of its face, in BAs, BAs at 1.7 Å", "Si ends, before relaxing and in one cell of its face, in Si, Si at 0.8 Å", "the far face of Si, away from the interface, is capped with hydrogen, which the count of atoms includes"], "other_endings": [], "bonding": "shortest distance across 2.05 Å (Si–B, the film's atom first); contacts within 1.17 times their covalent radii and 0.7 Å of both atoms' shortest: Si–B 4.6 per nm² at 2.05–2.18 Å, Si–As 3.1 per nm² at 2.45–2.52 Å", "structure": {"cell_A": [[-6.761, 0.0, 0.0], [-3.38, -9.561, 0.0], [0.0, 0.0, 61.44]], "symbols": "B As B As B As B As B As B As B As B As B As B As B As B As B As B As B As B As B As B As B As B As B As B As B As B As B As B As B As B As B As B As B As B As B As B As B As B As B As B As B As B As B As B As B As B As B As B As B As B As B As B As B As B As B As B As B As B As Si Si Si Si Si Si Si Si Si Si Si Si Si Si Si Si H Si Si Si Si Si Si Si Si Si Si Si Si Si Si Si Si H Si Si Si Si Si Si Si Si Si Si Si Si Si Si Si Si H Si Si Si Si Si Si Si Si Si Si Si Si Si Si Si Si H Si Si Si Si Si Si Si Si Si Si Si Si Si Si Si Si H", "substrate_atoms": 112, "positions_from_the_learned_potential_A": [[-5.07, -2.66, 7.08], [-6.76, -3.66, 6.55], [-6.76, -0.0, 8.38], [-5.07, -1.17, 8.39], [-5.07, -2.4, 10.1], [-6.76, -3.59, 10.08], [-6.76, -4.78, 11.77], [-5.07, -1.2, 11.77], [-5.07, -2.39, 13.46], [-6.76, -3.59, 13.46], [-6.76, -4.78, 15.15], [-5.07, -1.2, 15.15], [-5.07, -2.39, 16.84], [-6.76, -3.59, 16.84], [-6.76, -0.0, 18.53], [-5.07, -1.2, 18.53], [-5.07, -2.39, 20.22], [-6.76, -3.59, 20.22], [-6.76, -4.78, 21.91], [-5.07, -1.2, 21.91], [-5.07, -2.39, 23.6], [-6.76, -3.59, 23.6], [-6.77, -4.77, 25.3], [-5.06, -1.21, 25.27], [-5.06, -2.45, 26.92], [-6.76, -3.58, 27.0], [-6.68, -4.67, 28.73], [-5.08, -1.17, 28.51], [-1.69, -2.66, 7.08], [-3.38, -3.66, 6.55], [-3.38, -0.0, 8.38], [-1.69, -1.17, 8.39], [-1.69, -2.4, 10.1], [-3.38, -3.59, 10.08], [-3.38, -4.78, 11.77], [-1.69, -1.2, 11.77], [-1.69, -2.39, 13.46], [-3.38, -3.59, 13.46], [-3.38, -4.78, 15.15], [-1.69, -1.2, 15.15], [-1.69, -2.39, 16.84], [-3.38, -3.59, 16.84], [-3.38, -0.0, 18.53], [-1.69, -1.2, 18.53], [-1.69, -2.39, 20.22], [-3.38, -3.59, 20.22], [-3.38, -4.78, 21.91], [-1.69, -1.2, 21.91], [-1.69, -2.39, 23.6], [-3.38, -3.59, 23.6], [-3.38, -4.77, 25.32], [-1.69, -1.22, 25.31], [-1.71, -2.44, 27.03], [-3.39, -3.65, 27.09], [-3.35, -4.97, 28.77], [-1.74, -1.11, 28.67], [-5.07, -7.44, 7.08], [-6.76, -8.44, 6.55], [-6.76, -4.79, 8.38], [-5.07, -5.95, 8.39], [-5.07, -7.18, 10.1], [-6.76, -8.37, 10.08], [-3.38, 0.0, 11.77], [-5.07, -5.98, 11.77], [-5.07, -7.17, 13.46], [-6.76, -8.37, 13.46], [-3.38, 0.0, 15.15], [-5.07, -5.98, 15.15], [-5.07, -7.17, 16.84], [-6.76, -8.37, 16.84], [-6.76, -4.78, 18.53], [-5.07, -5.98, 18.53], [-5.07, -7.17, 20.22], [-6.76, -8.37, 20.22], [-3.38, 0.0, 21.91], [-5.07, -5.98, 21.91], [-5.07, -7.17, 23.6], [-6.76, -8.37, 23.6], [-3.38, -0.03, 25.24], [-5.07, -5.95, 25.28], [-5.07, -7.17, 26.93], [-6.76, -8.29, 26.86], [-3.42, -0.14, 28.2], [-5.14, -6.07, 28.67], [-8.45, -7.44, 7.08], [-3.38, -8.44, 6.55], [-3.38, -4.79, 8.38], [-8.45, -5.95, 8.39], [-8.45, -7.18, 10.1], [-3.38, -8.37, 10.08], [0.0, 0.0, 11.77], [-8.45, -5.98, 11.77], [-8.45, -7.17, 13.46], [-3.38, -8.37, 13.46], [0.0, 0.0, 15.15], [-8.45, -5.98, 15.15], [-8.45, -7.17, 16.84], [-3.38, -8.37, 16.84], [-3.38, -4.78, 18.53], [-8.45, -5.98, 18.53], [-8.45, -7.17, 20.22], [-3.38, -8.37, 20.22], [0.0, 0.0, 21.91], [-8.45, -5.98, 21.91], [-8.45, -7.17, 23.6], [-3.38, -8.37, 23.6], [-6.76, -0.01, 25.3], [-8.46, -5.95, 25.26], [-8.44, -7.15, 26.91], [-3.38, -8.33, 26.98], [-10.1, -9.52, 28.66], [-8.35, -6.01, 28.62], [-7.24, -5.22, 53.39], [-8.38, -7.13, 52.65], [-8.38, -7.13, 50.3], [-2.76, -5.22, 49.53], [-2.76, -5.22, 47.18], [-7.28, -5.22, 46.4], [-7.26, -5.22, 44.05], [-8.4, -7.13, 43.27], [-8.39, -7.13, 40.92], [-2.77, -5.22, 40.14], [-2.76, -5.22, 37.79], [-7.28, -5.22, 37.01], [-7.32, -5.27, 34.68], [-8.41, -7.13, 33.69], [-8.42, -6.97, 31.03], [-3.01, -4.94, 30.79], [-7.24, -5.22, 54.89], [-3.86, -7.13, 53.39], [-5.0, -9.04, 52.65], [-5.0, -9.04, 50.3], [-6.14, -7.13, 49.53], [-6.14, -7.13, 47.18], [-3.9, -7.13, 46.4], [-3.88, -7.13, 44.05], [-5.02, -9.04, 43.27], [-5.01, -9.04, 40.92], [-6.15, -7.13, 40.14], [-6.14, -7.13, 37.79], [-3.9, -7.13, 37.01], [-3.85, -7.13, 34.66], [-5.05, -9.02, 33.96], [-4.97, -8.99, 31.64], [-5.99, -7.05, 30.78], [-3.86, -7.13, 54.89], [-7.24, -1.39, 53.39], [-1.62, -3.31, 52.65], [-1.62, -3.31, 50.3], [-2.76, -1.4, 49.53], [-2.76, -1.4, 47.18], [-0.52, -1.4, 46.4], [-0.5, -1.4, 44.05], [-1.64, -3.31, 43.27], [-1.63, -3.31, 40.92], [-2.77, -1.4, 40.14], [-2.76, -1.4, 37.79], [-0.52, -1.4, 37.01], [-7.24, -1.39, 34.65], [-1.65, -3.32, 33.99], [-1.62, -3.31, 31.68], [-2.66, -1.39, 30.9], [-7.24, -1.39, 54.89], [-7.24, -9.04, 53.39], [-5.0, -1.39, 52.65], [-5.0, -1.4, 50.3], [-9.52, -9.04, 49.53], [-9.52, -9.04, 47.18], [-7.28, -9.04, 46.4], [-7.26, -9.04, 44.05], [-5.02, -1.4, 43.27], [-5.01, -1.4, 40.92], [-9.53, -9.04, 40.14], [-9.52, -9.04, 37.79], [-7.28, -9.04, 37.01], [-7.33, -9.05, 34.6], [-5.04, -1.42, 33.7], [-5.07, -1.48, 31.14], [-9.63, -8.99, 30.58], [-7.24, -9.04, 54.89], [-3.86, -3.31, 53.39], [-5.0, -5.22, 52.65], [-5.0, -5.22, 50.3], [-6.14, -3.31, 49.53], [-6.14, -3.31, 47.18], [-3.9, -3.31, 46.4], [-3.88, -3.31, 44.05], [-5.02, -5.22, 43.27], [-5.01, -5.22, 40.92], [-6.15, -3.31, 40.14], [-6.14, -3.31, 37.79], [-3.9, -3.31, 37.01], [-3.92, -3.26, 34.68], [-5.06, -5.21, 34.06], [-5.1, -5.16, 31.78], [-6.33, -3.57, 30.59], [-3.86, -3.3, 54.89]], "relaxed_positions_A": [[-5.07, -2.66, 7.08], [-6.76, -3.66, 6.55], [-6.76, -0.0, 8.38], [-5.07, -1.17, 8.39], [-5.07, -2.4, 10.1], [-6.76, -3.59, 10.08], [-6.76, -4.78, 11.77], [-5.07, -1.2, 11.77], [-5.07, -2.39, 13.46], [-6.76, -3.59, 13.46], [-6.76, -4.78, 15.15], [-5.07, -1.2, 15.15], [-5.07, -2.39, 16.84], [-6.76, -3.59, 16.84], [-6.76, 0.0, 18.53], [-5.07, -1.2, 18.53], [-5.07, -2.39, 20.22], [-6.76, -3.59, 20.22], [-6.76, -4.78, 21.91], [-5.07, -1.2, 21.91], [-5.07, -2.39, 23.6], [-6.76, -3.59, 23.6], [-6.76, -4.77, 25.3], [-5.07, -1.21, 25.28], [-5.05, -2.44, 26.92], [-6.75, -3.58, 27.0], [-6.67, -4.66, 28.75], [-5.08, -1.19, 28.54], [-1.69, -2.66, 7.08], [-3.38, -3.66, 6.55], [-3.38, -0.0, 8.38], [-1.69, -1.17, 8.39], [-1.69, -2.4, 10.1], [-3.38, -3.59, 10.08], [-3.38, -4.78, 11.77], [-1.69, -1.2, 11.77], [-1.69, -2.39, 13.46], [-3.38, -3.59, 13.46], [-3.38, -4.78, 15.15], [-1.69, -1.2, 15.15], [-1.69, -2.39, 16.84], [-3.38, -3.59, 16.84], [-3.38, 0.0, 18.53], [-1.69, -1.2, 18.53], [-1.69, -2.39, 20.22], [-3.38, -3.59, 20.22], [-3.38, -4.78, 21.91], [-1.69, -1.2, 21.91], [-1.69, -2.39, 23.6], [-3.38, -3.59, 23.6], [-3.38, -4.77, 25.32], [-1.69, -1.22, 25.32], [-1.71, -2.44, 27.03], [-3.38, -3.65, 27.09], [-3.35, -4.95, 28.79], [-1.73, -1.12, 28.68], [-5.07, -7.44, 7.08], [-6.76, -8.44, 6.55], [-6.76, -4.79, 8.38], [-5.07, -5.95, 8.39], [-5.07, -7.18, 10.1], [-6.76, -8.37, 10.08], [-3.38, 0.0, 11.77], [-5.07, -5.98, 11.77], [-5.07, -7.17, 13.46], [-6.76, -8.37, 13.46], [-3.38, 0.0, 15.15], [-5.07, -5.98, 15.15], [-5.07, -7.17, 16.84], [-6.76, -8.37, 16.84], [-6.76, -4.78, 18.53], [-5.07, -5.98, 18.53], [-5.07, -7.17, 20.22], [-6.76, -8.37, 20.22], [-3.38, 0.0, 21.91], [-5.07, -5.98, 21.91], [-5.07, -7.17, 23.6], [-6.76, -8.37, 23.6], [-3.38, -0.03, 25.25], [-5.06, -5.95, 25.28], [-5.07, -7.16, 26.94], [-6.76, -8.29, 26.87], [-3.42, -0.17, 28.19], [-5.13, -6.07, 28.68], [-8.45, -7.44, 7.08], [-3.38, -8.44, 6.55], [-3.38, -4.79, 8.38], [-8.45, -5.95, 8.39], [-8.45, -7.18, 10.1], [-3.38, -8.37, 10.08], [0.0, 0.0, 11.77], [-8.45, -5.98, 11.77], [-8.45, -7.17, 13.46], [-3.38, -8.37, 13.46], [0.0, 0.0, 15.15], [-8.45, -5.98, 15.15], [-8.45, -7.17, 16.84], [-3.38, -8.37, 16.84], [-3.38, -4.78, 18.53], [-8.45, -5.98, 18.53], [-8.45, -7.17, 20.22], [-3.38, -8.37, 20.22], [0.0, 0.0, 21.91], [-8.45, -5.98, 21.91], [-8.45, -7.17, 23.6], [-3.38, -8.37, 23.6], [-6.76, -0.0, 25.31], [-8.46, -5.95, 25.27], [-8.43, -7.15, 26.93], [-3.38, -8.33, 27.0], [-10.11, -9.52, 28.67], [-8.35, -5.98, 28.62], [-7.25, -5.21, 53.42], [-8.39, -7.12, 52.68], [-8.38, -7.12, 50.33], [-2.76, -5.21, 49.55], [-2.76, -5.21, 47.2], [-7.28, -5.21, 46.43], [-7.27, -5.21, 44.07], [-8.41, -7.12, 43.3], [-8.4, -7.12, 40.94], [-2.77, -5.21, 40.17], [-2.76, -5.21, 37.81], [-7.28, -5.21, 37.04], [-7.32, -5.26, 34.71], [-8.41, -7.13, 33.73], [-8.44, -7.0, 31.14], [-3.02, -4.94, 30.82], [-7.24, -5.21, 54.92], [-3.87, -7.12, 53.42], [-5.01, -9.03, 52.68], [-5.0, -9.04, 50.33], [-6.14, -7.12, 49.55], [-6.14, -7.12, 47.2], [-3.9, -7.12, 46.43], [-3.89, -7.12, 44.07], [-5.03, -9.03, 43.3], [-5.02, -9.04, 40.94], [-6.15, -7.12, 40.17], [-6.14, -7.12, 37.81], [-3.9, -7.12, 37.04], [-3.86, -7.12, 34.68], [-5.05, -9.02, 33.98], [-4.99, -9.01, 31.66], [-6.01, -7.08, 30.8], [-3.86, -7.12, 54.92], [-7.25, -1.38, 53.42], [-1.63, -3.3, 52.68], [-1.62, -3.3, 50.33], [-2.76, -1.39, 49.55], [-2.76, -1.39, 47.2], [-0.52, -1.39, 46.43], [-0.51, -1.39, 44.07], [-1.65, -3.3, 43.3], [-1.64, -3.3, 40.94], [-2.77, -1.39, 40.17], [-2.76, -1.39, 37.81], [-0.52, -1.39, 37.04], [-7.25, -1.38, 34.68], [-1.65, -3.31, 34.01], [-1.62, -3.32, 31.7], [-2.66, -1.42, 30.93], [-7.24, -1.38, 54.92], [-7.25, -9.03, 53.42], [-5.01, -1.38, 52.68], [-5.0, -1.39, 50.33], [-9.52, -9.03, 49.55], [-9.52, -9.04, 47.2], [-7.28, -9.03, 46.43], [-7.27, -9.04, 44.07], [-5.03, -1.39, 43.3], [-5.02, -1.39, 40.94], [-9.54, -9.03, 40.17], [-9.52, -9.04, 37.81], [-7.28, -9.03, 37.04], [-7.33, -9.05, 34.63], [-5.05, -1.42, 33.74], [-5.08, -1.49, 31.22], [-9.65, -9.01, 30.61], [-7.24, -9.03, 54.92], [-3.87, -3.3, 53.42], [-5.01, -5.21, 52.68], [-5.0, -5.21, 50.33], [-6.14, -3.3, 49.55], [-6.14, -3.3, 47.2], [-3.9, -3.3, 46.43], [-3.89, -3.3, 44.07], [-5.03, -5.21, 43.3], [-5.02, -5.21, 40.94], [-6.15, -3.3, 40.17], [-6.14, -3.3, 37.81], [-3.9, -3.3, 37.04], [-3.91, -3.25, 34.7], [-5.06, -5.2, 34.08], [-5.11, -5.18, 31.8], [-6.32, -3.57, 30.6], [-3.86, -3.29, 54.92]], "largest_force_eV_per_A": 0.164}, "spins_of_the_dangling_bonds": ["from a start with opposed spins, and in our DFT code's spheres, the 5 atoms with dangling bonds on Si's joining face keep 0.23 to 0.24 µB, of both signs, when it's bare, and 0.00 to 0.02 µB in the joined cell", "spin on the dangling bonds of its joining face lowers Si's bare slab by 0.20 J/m², once it's relaxed again", "starting the dangling bonds with spin lowers the joined cell by 0.01 J/m²"], "notes_on_the_results": {"warnings": ["Alone, the slab of Si isn't fully reconstructed, and only its spins keep states out of the depths of its gap. Its bare levels, the dipole and the work may therefore be far from a real surface's, and so may the line-up where the crystals hardly bond.", "The joined cell has next to no gap in r²SCAN, so the offsets depend on how the states there are filled.", "The dangling bonds' spins were started only in the collinear ways that the method names, on structures that were found without them. r²SCAN often favours magnetism too much, and the real face may have none."]}, "run_times": ["structure search with the learned potential PET-MAD and D3 (197 atoms): 410 s on 16 vCPUs (AMD EPYC).", "r²SCAN+rVV10 potentials and edges of a bulk crystal in our DFT code, 2 runs (2 atoms): 4 to 5 s each on 16 vCPUs (AMD EPYC, Intel Xeon).", "HSE06 band edges of a bulk crystal in our DFT code, 2 runs (2 atoms): 6 to 8 s each on 16 vCPUs (Intel Xeon).", "r²SCAN+rVV10 relaxation of a slab in our DFT code, 3 runs (85 to 197 atoms): 61 to 466 s each on 16 vCPUs (AMD EPYC, Intel Xeon).", "r²SCAN+rVV10 single point of a slab in our DFT code, 3 runs (85 to 197 atoms): 31 to 132 s each on 16 vCPUs (AMD EPYC, Intel Xeon).", "r²SCAN+rVV10 single point of a slab, from further starts of its spins, in our DFT code, 4 runs (85 to 197 atoms): 49 to 666 s each on 16 vCPUs (AMD EPYC, Intel Xeon).", "r²SCAN+rVV10 relaxation of a slab, from further starts of its spins, in our DFT code (85 atoms): 104 s on 16 vCPUs (AMD EPYC).", "HSE06 band edges of BAs, at listed points and over the zone, in our DFT code (2 atoms): 9 s on 16 vCPUs (AMD EPYC).", "HSE06 band edges of Si, at listed points and over the zone, in our DFT code (2 atoms): 7 s on 16 vCPUs (AMD EPYC)."]}